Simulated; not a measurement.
{"property": "wetting of a surface by a metal: the energies of its first pseudomorphic layers", "metal": "Cu", "substrate": "bare cubic TaN(100)", "series": ["Whole layers on bare cubic TaN(100), by the metal", "Whole layers of Cu, by the substrate"], "slab": "The slab was cut from the bulk crystal, with 3 atomic layers. The lowest is held at the bulk's places. Its cell has 6 atoms. Real cubic TaN has vacancies. A wider cell of this perfect, thin slab distorts, and gains about 0.17 eV for each top Ta, which this cell can't. It's soft, so the methods can differ widely on it. ", "method": "Plane-wave PAW DFT, with a dipole correction, a 15×15 k-mesh and 0.15 eV of Gaussian smearing, from which the energies are extrapolated to none. r²SCAN+rVV10 (cutoff 510 eV) chose the structures. PBEsol (510 eV), rev-vdW-DF2 (510 eV) and RPBE (510 eV) relaxed those again wherever they give a value, with no wider search. All are on r²SCAN+rVV10's lattice. In the DFT code each final energy had a search for lower electronic states with collinear spins, which doesn't try every magnetic order. There is no spin–orbit, zero-point or thermal term, and no vibrations were calculated. The free atom is in each method's lowest state, which needn't be the real atom's.", "search": "Each layer has one atom in the face's smallest cell. It was relaxed from several symmetric places on each of the lowest stacks so far. Each method then relaxed the best again from a shifted start with no symmetry, while the other places may be saddles. Each unslid stack that led in a method was also begun with the slab's free planes slid, with and without the buckling that goes with that, and the other methods also began from the lowest unslid stack. The face's smallest cell allows nothing with a longer period, such as a slightly denser or looser layer, a dislocation, a ripple, or an alloy or antiferromagnetic order within a layer, any of which could lie lower. The clean face is unreconstructed too, which favours wetting where the real one reconstructs.", "definitions": "A layer's energy is the best stack's with it less the best without it, for each atom, over the unstrained bulk metal. If the first is negative, a whole layer is lower than large islands on this bare surface, so the metal wets it in equilibrium. If it's positive, this pseudomorphic layer alone doesn't wet.", "known_errors": "This method missed our own mark against measurements. In r²SCAN+rVV10 the first layer's sign gave the observed growth in 29 of 35 pairs, and wrongly said 'wets' in 1 and 'does not wet' in 5, while guessing that metals alone are wetted gets 29. Most of the latter misses are cobalt's. Real growth needn't be in equilibrium, and no nitride or carbide was among those pairs. On twelve of their own faces, metals' layers, which should be zero, were within 0.04 eV of it (about 1% of their cohesive energies). The smallest cell can hold a layer that isn't stable. ", "doubts": ["Some of these results are doubtful; see the notes after them."], "layers'_energies_over_the_bulk_metal_eV": {"layer 1": {"r²SCAN+rVV10": 0.77, "PBEsol": 0.9, "rev-vdW-DF2": 0.76, "RPBE": 0.66}, "layer 2": {"r²SCAN+rVV10": -0.49, "PBEsol": -0.31, "rev-vdW-DF2": -0.42, "RPBE": -0.4}, "layer 3": {"r²SCAN+rVV10": 0.3, "PBEsol": 0.27, "rev-vdW-DF2": 0.24, "RPBE": 0.2}}, "agreement_on_the_sign": {"layer 1": "all 4 methods agree", "layer 2": "all 4 methods agree", "layer 3": "all 4 methods agree"}, "first_layer's_change_of_the_surface_energy_J_per_m2": {"r²SCAN+rVV10": 1.28, "PBEsol": 1.49, "rev-vdW-DF2": 1.27, "RPBE": 1.09}, "first_layer's_binding_against_free_atoms_eV": {"r²SCAN+rVV10": 3.37, "PBEsol": 3.18, "rev-vdW-DF2": 2.83, "RPBE": 2.38}, "free_atom's_unpaired_electrons": {"r²SCAN+rVV10": 1.0, "PBEsol": 1.0, "rev-vdW-DF2": 1.0, "RPBE": 1.0}, "bulk_metal_cohesive_energy_eV": {"r²SCAN+rVV10": 4.14, "PBEsol": 4.08, "rev-vdW-DF2": 3.6, "RPBE": 3.04}, "in_r²SCAN+rVV10": {"surface_cell_ang": [[3.102, 0.0], [0.0, 3.102]], "bulk_metal": "fcc, with a = 3.561 Å", "principal_strains_of_the_layers_percent": {"against its own fcc (100)": [23.2, 23.2], "against bcc (100) at the same volume per atom": [9.8, 9.8]}, "clean_slab": {"work_function_eV": 3.38}, "with 1 layer": {"neighbours_beneath_from_the_first_layer_up": ["1 N at 2.11 Å, and straight above N at a depth of 2.11 Å"], "bader_charges_from_the_first_layer_up_e": [-0.1], "Hirshfeld_moments_from_the_first_layer_up_muB": [0.0], "top_layer's_d_band_centre_within_-10_to_8_eV_of_the_Fermi_level_eV": -2.42, "work_function_eV": 4.97, "atoms_ang": ["Ta 0.000 0.000 2.000", "N 1.551 1.551 2.000", "N 0.410 0.410 4.449", "Ta 1.948 1.948 4.128", "Ta 0.347 0.347 6.701", "N 1.930 1.930 6.320", "Cu 1.884 1.884 8.429"]}, "with 2 layers": {"neighbours_beneath_from_the_first_layer_up": ["1 N at 2.10 Å, and straight above N at a depth of 2.10 Å", "4 Cu at 2.39 Å and 1 Ta at 2.70 Å, and straight above Ta at a depth of 2.70 Å"], "bader_charges_from_the_first_layer_up_e": [-0.12, -0.07], "Hirshfeld_moments_from_the_first_layer_up_muB": [0.0, 0.0], "top_layer's_d_band_centre_within_-10_to_8_eV_of_the_Fermi_level_eV": -2.31, "work_function_eV": 4.11, "atoms_ang": ["Ta 0.000 0.000 2.000", "N 1.551 1.551 2.000", "N 0.425 0.425 4.702", "Ta 1.967 1.967 4.213", "Ta 0.403 0.403 6.838", "N 1.962 1.962 6.479", "Cu 1.960 1.960 8.576", "Cu 3.512 3.512 9.535"]}, "with 3 layers": {"neighbours_beneath_from_the_first_layer_up": ["1 N at 2.05 Å, and straight above N at a depth of 2.05 Å", "3 Cu at 2.49 Å, 1 Cu at 2.50 Å and 1 Ta at 2.91 Å, and straight above Ta at a depth of 2.91 Å", "1 Cu at 2.39 Å, 3 Cu at 2.50 Å and 1 Cu at 2.51 Å, and straight above Cu at a depth of 2.39 Å"], "bader_charges_from_the_first_layer_up_e": [-0.07, -0.06, 0.0], "Hirshfeld_moments_from_the_first_layer_up_muB": [0.0, 0.0, 0.0], "top_layer's_d_band_centre_within_-10_to_8_eV_of_the_Fermi_level_eV": -2.16, "work_function_eV": 4.46, "atoms_ang": ["Ta 0.000 0.000 2.000", "N 1.551 1.551 2.000", "N 0.419 0.419 4.596", "Ta 1.959 1.959 4.161", "Ta 0.376 0.375 6.766", "N 1.950 1.949 6.436", "Cu 1.930 1.929 8.488", "Cu 3.486 3.485 9.672", "Cu 5.039 5.037 10.881"]}}, "notes_on_the_results": {"doubts": ["With the stack of 1, a layer moved from r²SCAN+rVV10's structure by 0.6 Å in PBEsol, 0.6 Å in rev-vdW-DF2 and 0.6 Å in RPBE, so that energy is of another structure, which also affects any that is counted from it.", "Under the stack of 1 an atom of the substrate moved by 0.7 Å in r²SCAN+rVV10, 0.5 Å in rev-vdW-DF2 and 0.6 Å in RPBE, so the energy there includes a change of the substrate itself.", "Under the stack of 2 an atom of the substrate moved by 0.8 Å in r²SCAN+rVV10, 0.8 Å in PBEsol, 0.8 Å in rev-vdW-DF2 and 0.8 Å in RPBE, so the energy there includes a change of the substrate itself.", "Under the stack of 3 an atom of the substrate moved by 0.8 Å in r²SCAN+rVV10, 0.6 Å in PBEsol, 0.8 Å in rev-vdW-DF2 and 0.8 Å in RPBE, so the energy there includes a change of the substrate itself."]}, "run_times": ["r²SCAN+rVV10 relaxation of a clean slab (6 atoms): 105 s on 16 vCPUs (AMD EPYC).", "r²SCAN+rVV10 relaxation of whole layers, with the search for lower states, in the DFT code, 20 runs (7 to 9 atoms): 75 to 954 s each on 8 vCPUs (AMD EPYC, Intel Xeon).", "r²SCAN+rVV10 relaxation of whole layers from a shifted start, with no symmetry, in the DFT code, 7 runs (7 to 9 atoms): 55 to 219 s each on 8 vCPUs (AMD EPYC, Intel Xeon).", "PBEsol relaxation of a clean slab, 2 runs (6 atoms): 7 to 44 s each on 16 vCPUs (AMD EPYC).", "PBEsol relaxation of whole layers, with the search for lower states, in the DFT code, 11 runs (7 to 9 atoms): 61 to 539 s each on 8 vCPUs (AMD EPYC, Intel Xeon).", "PBEsol relaxation of whole layers from a shifted start, with no symmetry, in the DFT code, 5 runs (7 to 9 atoms): 38 to 95 s each on 8 vCPUs (AMD EPYC, Intel Xeon).", "rev-vdW-DF2 relaxation of a clean slab, 2 runs (6 atoms): 9 to 40 s each on 16 vCPUs (AMD EPYC).", "rev-vdW-DF2 relaxation of whole layers, with the search for lower states, in the DFT code, 11 runs (7 to 9 atoms): 89 to 403 s each on 8 vCPUs (AMD EPYC, Intel Xeon).", "rev-vdW-DF2 relaxation of whole layers from a shifted start, with no symmetry, in the DFT code, 5 runs (7 to 9 atoms): 37 to 161 s each on 8 vCPUs (AMD EPYC, Intel Xeon).", "RPBE relaxation of a clean slab, 2 runs (6 atoms): 10 to 50 s each on 16 vCPUs (AMD EPYC).", "RPBE relaxation of whole layers, with the search for lower states, in the DFT code, 9 runs (7 to 9 atoms): 95 to 645 s each on 8 vCPUs (AMD EPYC, Intel Xeon).", "RPBE relaxation of whole layers from a shifted start, with no symmetry, in the DFT code, 5 runs (7 to 9 atoms): 42 to 152 s each on 8 vCPUs (AMD EPYC, Intel Xeon).", "r²SCAN+rVV10 single point of a clean slab, with the search for lower states, in the DFT code (6 atoms): 117 s on 16 vCPUs (AMD EPYC).", "r²SCAN+rVV10 states of a free atom in the DFT code (1 atoms): 30 s on 8 vCPUs (AMD EPYC).", "r²SCAN+rVV10 relaxation of a bulk metal in the DFT code (1 atoms): 10 s on 8 vCPUs (AMD EPYC).", "PBEsol single point of a clean slab, with the search for lower states, in the DFT code (6 atoms): 31 s on 16 vCPUs (AMD EPYC).", "PBEsol states of a free atom in the DFT code (1 atoms): 11 s on 8 vCPUs (AMD EPYC).", "PBEsol relaxation of a bulk metal in the DFT code (1 atoms): 8 s on 8 vCPUs (AMD EPYC).", "rev-vdW-DF2 single point of a clean slab, with the search for lower states, in the DFT code (6 atoms): 46 s on 16 vCPUs (AMD EPYC).", "rev-vdW-DF2 states of a free atom in the DFT code (1 atoms): 20 s on 8 vCPUs (AMD EPYC).", "rev-vdW-DF2 relaxation of a bulk metal in the DFT code (1 atoms): 8 s on 8 vCPUs (AMD EPYC).", "RPBE single point of a clean slab, with the search for lower states, in the DFT code (6 atoms): 33 s on 16 vCPUs (AMD EPYC).", "RPBE states of a free atom in the DFT code (1 atoms): 12 s on 8 vCPUs (AMD EPYC).", "RPBE relaxation of a bulk metal in the DFT code (1 atoms): 8 s on 8 vCPUs (AMD EPYC)."]}